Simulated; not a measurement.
{"series": "Defects on a site of Ga in zinc-blende GaP, at the charge -1", "what_changes": "the guest", "about": "These values are gathered from the members' own records, and the series may have further members that aren't given here. A pair of members is compared in the methods that have both. The methods disagree on it if two put it in opposite orders, each by more than any stated margin, and it's otherwise too close to tell if one is within that margin. Signs are counted likewise. A percentage is null where the mean size is within the margin. Agreement between methods doesn't show that they're right.", "quantities": [{"quantity": "the relaxation volume with the Fermi level tied to the valence band's edge, in Å³", "methods_and_checks": ["Plane-wave PAW DFT, from supercells' stresses, with each method on its own lattice. Against measurements, and as a share of their mean size, HSE06 missed the volumes of 12 dopants in Si, Ge, GaAs and diamond by 20% on average, the pressure shifts of 16 levels in Si, Ge, GaAs and InP by 19%, and the traceless dipoles of 6 defects in Si and diamond by 26%, with every clear sign right. Most of those levels' shifts are largely the band's own. No other host was checked, and so no oxide or nitride."], "members": [{"member": "Ag on a site of Ga", "HSE06": 4.4, "DD-r²SCAN": 4.4, "r²SCAN": 4.0}, {"member": "Au on a site of Ga", "HSE06": 2.4, "DD-r²SCAN": 2.5, "r²SCAN": 2.4}, {"member": "Be on a site of Ga", "HSE06": -11.9, "DD-r²SCAN": -10.9, "r²SCAN": -11.3}, {"member": "Cd on a site of Ga", "HSE06": 8.8, "DD-r²SCAN": 8.8, "r²SCAN": 8.7}, {"member": "Co on a site of Ga", "HSE06": -2.5, "DD-r²SCAN": -3.2, "r²SCAN": -5.3}, {"member": "Cr on a site of Ga", "HSE06": 2.9, "DD-r²SCAN": 2.8, "r²SCAN": 1.6}, {"member": "Cu on a site of Ga", "HSE06": -4.8, "DD-r²SCAN": -5.2, "r²SCAN": -5.8}, {"member": "Hf on a site of Ga", "HSE06": 10.7, "DD-r²SCAN": 11.0, "r²SCAN": 10.4}, {"member": "Hg on a site of Ga", "HSE06": 8.2, "DD-r²SCAN": 8.3, "r²SCAN": 8.3}, {"member": "Ir on a site of Ga", "HSE06": -3.2, "DD-r²SCAN": -2.9, "r²SCAN": -3.1}, {"member": "Li on a site of Ga", "HSE06": 1.2, "DD-r²SCAN": 1.3, "r²SCAN": 0.5}, {"member": "Mg on a site of Ga", "HSE06": 6.8, "DD-r²SCAN": 7.1, "r²SCAN": 7.0}, {"member": "Mn on a site of Ga", "HSE06": 4.1, "DD-r²SCAN": 3.9, "r²SCAN": 2.7}, {"member": "Mo on a site of Ga", "HSE06": 0.8, "DD-r²SCAN": 1.2, "r²SCAN": 0.9}, {"member": "Nb on a site of Ga", "HSE06": 6.2, "DD-r²SCAN": 6.7, "r²SCAN": 6.3}, {"member": "Ni on a site of Ga", "HSE06": -4.1, "DD-r²SCAN": -4.7, "r²SCAN": -6.7}, {"member": "Os on a site of Ga", "HSE06": -3.6, "DD-r²SCAN": -3.2, "r²SCAN": -3.3}, {"member": "Pd on a site of Ga", "HSE06": -1.3, "DD-r²SCAN": -1.0, "r²SCAN": -1.2}, {"member": "Pt on a site of Ga", "HSE06": -3.4, "DD-r²SCAN": -3.0, "r²SCAN": -2.9}, {"member": "Re on a site of Ga", "HSE06": -2.1, "DD-r²SCAN": -1.7, "r²SCAN": -1.8}, {"member": "Rh on a site of Ga", "HSE06": -2.4, "DD-r²SCAN": -2.1, "r²SCAN": -2.6}, {"member": "Ru on a site of Ga", "HSE06": -3.6, "DD-r²SCAN": -3.2, "r²SCAN": -3.6}, {"member": "Ta on a site of Ga", "HSE06": 5.8, "DD-r²SCAN": 6.1, "r²SCAN": 5.7}, {"member": "Tc on a site of Ga", "HSE06": -2.6, "DD-r²SCAN": -2.1, "r²SCAN": -2.3}, {"member": "Ti on a site of Ga", "HSE06": 7.0, "DD-r²SCAN": 7.1, "r²SCAN": 6.2}, {"member": "W on a site of Ga", "HSE06": 1.1, "DD-r²SCAN": 1.5, "r²SCAN": 1.2}, {"member": "Zn on a site of Ga", "HSE06": -0.5, "DD-r²SCAN": -0.8, "r²SCAN": -1.3}, {"member": "Zr on a site of Ga", "HSE06": 12.3, "DD-r²SCAN": 12.8, "r²SCAN": 12.3}, {"member": "a vacancy of Ga", "HSE06": -8.2, "DD-r²SCAN": -8.0, "r²SCAN": -9.6}, {"member": "vanadium on a site of Ga", "HSE06": 3.7, "DD-r²SCAN": 3.9, "r²SCAN": 2.7}], "agreement": {"margin": 0.7, "all methods": {"on_each_member's_sign": {"agree": 28, "disagree": 0, "too_close_to_tell": 2}, "on_each_pair's_order": {"agree": 389, "disagree": 3, "too_close_to_tell": 43}}, "DD-r²SCAN against HSE06": {"on_each_member's_sign": {"agree": 29, "disagree": 0, "too_close_to_tell": 1}, "on_each_pair's_order": {"agree": 400, "disagree": 0, "too_close_to_tell": 35}, "mean_difference": 0.173, "mean_absolute_difference_as_percent_of_the_mean_size": 7.0, "mean_absolute_difference_in_changes_between_members_as_percent_of_their_mean_size": 5.9}, "r²SCAN against HSE06": {"on_each_member's_sign": {"agree": 28, "disagree": 0, "too_close_to_tell": 2}, "on_each_pair's_order": {"agree": 389, "disagree": 3, "too_close_to_tell": 43}, "mean_difference": -0.403, "mean_absolute_difference_as_percent_of_the_mean_size": 12.6, "mean_absolute_difference_in_changes_between_members_as_percent_of_their_mean_size": 13.5}}}]}